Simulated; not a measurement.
{"series": "Ordered monolayers: R = 11-aminoundecyl; bare wurtzite ZnO(10-10); 2.98 molecules per nm²", "what_changes": "the head", "about": "These values are gathered from the members' own records, and the series may have further members that aren't given here. A pair of members is compared in the methods that have both. The methods disagree on it if two put it in opposite orders, each by more than any stated margin, and it's otherwise too close to tell if one is within that margin. Signs are counted likewise. A percentage is null where the mean size is within the margin. Agreement between methods doesn't show that they're right.", "quantities": [{"quantity": "the energy of the equation, per molecule, in eV", "methods_and_checks": ["Plane-wave PAW DFT in VASP 6.6.1, at 0 K with no vibrations. rev-vdW-DF2 relaxed the structures, and r²SCAN+rVV10, optB88-vdW and BEEF-vdW are single points on those. These calculations missed our marks against measured monolayers, as their changes of work function are off by 69 to 87%, mostly too negative, and their energies are unchecked. A second, harder search of 55 random layers found a packing over 0.1 eV lower for 3 of them, by up to 0.3 eV (16%). It moved their changes of work function, which depend strongly on the packing, by about 0.14 eV (12%) on average, and by up to 1.6 eV."], "members": [{"member": "R–COOH → RCOO* + H*", "rev-vdW-DF2": -3.2, "r²SCAN+rVV10": -3.44, "optB88-vdW": -3.73, "BEEF-vdW": -2.9}, {"member": "R–PO(OH)₂ → RPO₃H* + H*", "rev-vdW-DF2": -4.08, "r²SCAN+rVV10": -4.34, "optB88-vdW": -4.57, "BEEF-vdW": -3.71}, {"member": "R–SH → RS* + H*", "rev-vdW-DF2": -2.83, "r²SCAN+rVV10": -3.04, "optB88-vdW": -3.28, "BEEF-vdW": -2.4}], "agreement": {"margin": 0.1, "all methods": {"on_each_member's_sign": {"agree": 3, "disagree": 0}, "on_each_pair's_order": {"agree": 3, "disagree": 0}}, "r²SCAN+rVV10 against rev-vdW-DF2": {"on_each_member's_sign": {"agree": 3, "disagree": 0}, "on_each_pair's_order": {"agree": 3, "disagree": 0}, "mean_difference": -0.237, "mean_absolute_difference_as_percent_of_the_mean_size": 7.0, "mean_absolute_difference_in_changes_between_members_as_percent_of_their_mean_size": 4.0}, "optB88-vdW against rev-vdW-DF2": {"on_each_member's_sign": {"agree": 3, "disagree": 0}, "on_each_pair's_order": {"agree": 3, "disagree": 0}, "mean_difference": -0.49, "mean_absolute_difference_as_percent_of_the_mean_size": 14.5, "mean_absolute_difference_in_changes_between_members_as_percent_of_their_mean_size": 6.4}, "BEEF-vdW against rev-vdW-DF2": {"on_each_member's_sign": {"agree": 3, "disagree": 0}, "on_each_pair's_order": {"agree": 3, "disagree": 0}, "mean_difference": 0.367, "mean_absolute_difference_as_percent_of_the_mean_size": 10.9, "mean_absolute_difference_in_changes_between_members_as_percent_of_their_mean_size": 10.4}}}, {"quantity": "the change of work function, in eV", "methods_and_checks": ["Plane-wave PAW DFT in VASP 6.6.1, at 0 K with no vibrations. rev-vdW-DF2 relaxed the structures, and r²SCAN+rVV10, optB88-vdW and BEEF-vdW are single points on those. These calculations missed our marks against measured monolayers, as their changes of work function are off by 69 to 87%, mostly too negative, and their energies are unchecked. A second, harder search of 55 random layers found a packing over 0.1 eV lower for 3 of them, by up to 0.3 eV (16%). It moved their changes of work function, which depend strongly on the packing, by about 0.14 eV (12%) on average, and by up to 1.6 eV."], "members": [{"member": "R–COOH → RCOO* + H*", "rev-vdW-DF2": -0.48, "r²SCAN+rVV10": -0.42, "optB88-vdW": -0.47, "BEEF-vdW": -0.39}, {"member": "R–PO(OH)₂ → RPO₃H* + H*", "rev-vdW-DF2": -1.38, "r²SCAN+rVV10": -1.31, "optB88-vdW": -1.37, "BEEF-vdW": -1.24}, {"member": "R–SH → RS* + H*", "rev-vdW-DF2": -0.91, "r²SCAN+rVV10": -0.85, "optB88-vdW": -0.9, "BEEF-vdW": -0.82}], "agreement": {"margin": 0.3, "all methods": {"on_each_member's_sign": {"agree": 3, "disagree": 0}, "on_each_pair's_order": {"agree": 3, "disagree": 0}}, "r²SCAN+rVV10 against rev-vdW-DF2": {"on_each_member's_sign": {"agree": 3, "disagree": 0}, "on_each_pair's_order": {"agree": 3, "disagree": 0}, "mean_difference": 0.0633, "mean_absolute_difference_as_percent_of_the_mean_size": 6.9, "mean_absolute_difference_in_changes_between_members_as_percent_of_their_mean_size": 1.1}, "optB88-vdW against rev-vdW-DF2": {"on_each_member's_sign": {"agree": 3, "disagree": 0}, "on_each_pair's_order": {"agree": 3, "disagree": 0}, "mean_difference": 0.01, "mean_absolute_difference_as_percent_of_the_mean_size": 1.1, "mean_absolute_difference_in_changes_between_members_as_percent_of_their_mean_size": 0.0}, "BEEF-vdW against rev-vdW-DF2": {"on_each_member's_sign": {"agree": 3, "disagree": 0}, "on_each_pair's_order": {"agree": 3, "disagree": 0}, "mean_difference": 0.107, "mean_absolute_difference_as_percent_of_the_mean_size": 11.6, "mean_absolute_difference_in_changes_between_members_as_percent_of_their_mean_size": 5.6}}}]}